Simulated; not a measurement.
{"film": "amorphous Ga–Zn oxide (Ga:Zn = 1:2)", "defect": "one added F", "series": "Added F atoms in amorphous Ga–Zn oxide (Ga:Zn = 1:2), from site to site", "method": "Plane-wave PAW DFT in our DFT code, at the one k-point (¼, ¼, ¼) and at the film's own fixed lattice. r²SCAN found the structures, with the middle of a smooth cutoff at 330 eV in the searches and then at 540 eV. HSE06, DD-PBE0 and HISS are single points at those structures, at 510 eV. DD-PBE0 has 1/ε∞ = 0.302 of exact exchange, by the film's calculated ε∞, and HISS is a double range-separated hybrid. An even number of electrons was relaxed without spin, and then tested for a lower magnetic state in r²SCAN, but not in the hybrids. \"HSE06, relaxed\" is no single point, but has each structure converged again in HSE06. At each charge DFT relaxed starting structures about the site. Where a first round of those gave a form of the wanted sort, with an even number of electrons, a learned potential proposed more. The lowest form of that sort was taken, which needn't be the lowest in the cell. Where hops were searched, it then settled, step by step, into any lower minimum that it reaches with its charge kept, either over less than 0.2 eV or, if that minimum is no hop away, by a way no higher than its lowest hop. The film wasn't annealed about it. Only the ion F⁻ was searched, between the film's atoms or in the place of an O that it pushes out. The first starts lay within about 3.5 Å of the chosen O, and were followed wherever they relaxed to. A hop moves the defect by over 1.5 Å, or changes which anions are bonded to each other. It keeps its charge all the way, and in r²SCAN has a barrier back of at least 0.15 eV. Ways on which the charge leaves for a band weren't aimed at, and don't count. A move of under 2.5 Å counts only if the ion both loses a metal and gains one. Changing places with an O was hardly searched. A hop may only cross the void that it's in, and leaving that can take several times as much, so the lowest doesn't show how mobile it is. A hop's barrier is r²SCAN's highest saddle over the start, with no zero-point energy or correction for images. Where it has several, those within 0.1 eV of that one were tested too, and some lower ones, as where its prefactor is large. Its rate adds the waiting time over any of them that lengthens the wait by a quarter or more in some method. An untested one may still be the slowest. A rate is along that one way, and counts no time in any minimum but the start. A hop's end may fall further. A single hop may be undone, so these aren't the activation energies of diffusion. Climbing-image nudged elastic bands (NEBs) ran towards the likeliest neighbouring minima. A saddle was sought at each hump, and any that converged was relaxed down both sides, until saddles, or NEBs with no hump, joined the two ends, or a few rounds had run. The lowest hops found are given, with each sort of end in turn. Rates are from harmonic transition-state theory with quantum modes and no thermal expansion, times Skodje and Truhlar's tunnelling factor for a parabolic barrier. A prefactor is one saddle's rate divided by exp(−barrier/kT), so it includes the zero-point energy, which the barrier leaves out. Every method's rate has r²SCAN's prefactor, in which any other mode within 15 cm⁻¹ of zero counts as 15. The modes are the whole cell's, at the lower cutoff. Structures and charges are r²SCAN's. A way that was still unjoined after a few rounds of NEBs was dropped, unless those put it under every joined hop, in which case more were run. In, Ga and Zn count as bonded to O, F or N within 2.65, 2.35 and 2.5 Å, and to Cl within 0.35 more. Two anions are bonded within 2.1 Å, or 2.3 with Cl. A metal's count of O leaves out an added O₂. Its bond to O is broken or made if it passes that length by 0.15 Å on both sides.", "film's_making": "The film is modelled by 7 cubic, periodic and stoichiometric cells of 156 atoms, with no surface and no hydrogen of their own. A learned potential cooled each from a melt, at 30 K/ps from 1,900 to 700 K, at no pressure. Most compositions were cooled more slowly, but those like this one then tend to crystallise. 1 more of this film's cells was dropped for beginning to crystallise. r²SCAN relaxed the cells to zero pressure, though a cube keeps a shear stress of about 1 GPa, and aged them: it put a vacancy (neutral, and +2) or a proton at each O, or a hydride beside each metal atom, relaxed, undid that and relaxed again, and kept any form that was over 0.04 eV lower with no O–O or metal–metal bond. A wider search can still find lower ones. A sputtered or ALD film isn't made so, and its structure may differ.", "known_errors": "At 14 sites of seven such defects in two compositions, r²SCAN's search was repeated with about twice the starts and paths. Two, of F and Cl in an O's place, found lower starts and hadn't ended. Of the others' 14 lowest barriers, eight stayed within 0.05 eV, and six fell, by 3 to 23%, so a lower hop is often missed. Converged again in cells four times as large, in r²SCAN at the lower cutoff, 13 barriers moved by 0.06 eV (root mean square; 4% of their mean), and one of them by about 20%. Another, which moves 26 atoms, didn't converge there. At the same structures, 94 r²SCAN barriers, none of them O₂'s, differed in VASP by 0.05 eV (root mean square; 4% of their mean), and the oxide ion's by 9%. Against the RPA at the same structures, 131 barriers of F, Cl, N₂ and the oxide ion differed by 8% in r²SCAN, 4% in HSE06, 5% in DD-PBE0 and 14% in HISS (root mean squares, over their mean of 1.3 eV). These defects' prefactors weren't tested, and nor was the harmonic approximation.", "lab_check": "We know of no measured barrier or rate that is surely this defect's, so these values are unchecked.", "cell": {"atoms": "Ga24 Zn48 O84", "side_Å": 12.67, "film's_density_g/cm³": 5.14}, "site": "cell 5, site 116, an O that was chosen at random, apart from its cell's others", "charges": [{"charge": "−1", "start": {"it_is": "a fluoride ion", "its_anions": [{"atom": "F", "its_metals_(and_how_many_O_each_has)": "Zn at 1.91 Å (3 O), Zn at 2.11 Å (4 O), Zn at 2.32 Å (3 O)", "Bader_charge_e": -0.8}]}, "search": "21 relaxations at neighbouring places, 17 NEBs and 17 saddles, some of which may be the same", "hops": [{"hop": "F moves to another place", "its_move_Å": 3.04, "its_metals": {"kept": "Zn", "lost": "Zn2", "gained": "Zn2"}, "saddles_on_the_way": 2, "film's_change": {"furthest_move": "F by 3.04 Å", "move_over_0.5_Å": "1 F, 4 O and 1 Zn", "bonds_broken": "4 Zn–O", "bonds_made": "2 Zn–O"}, "saddle": {"its_unstable_mode_moves_most": "O", "its_anions": [{"atom": "F", "its_metals_(and_how_many_O_each_has)": "Zn at 1.94 Å (3 O), Ga at 2.08 Å (4 O)", "Bader_charge_e": -0.79}], "moving_O's_metals": "Ga at 1.85 Å (4 O), Zn at 1.99 Å (4 O), Zn at 2.01 Å (4 O), Zn at 2.39 Å (5 O)", "atoms_within_3.5_Å_of_the_moving_O_xyz": "O 0.00 0.00 0.00; Ga -1.77 -0.54 -0.06; Zn 1.23 1.54 -0.29; Zn 1.51 -1.32 0.10; Zn -0.21 0.98 2.17; F -1.11 -1.37 -1.85; O -2.16 0.29 1.64; O 2.73 0.27 -0.23; Zn -0.16 0.04 -2.78; O 1.49 1.76 1.69; O 2.15 -1.24 1.94; O -3.05 0.43 -1.05; O -2.38 -2.25 0.23; O -1.06 3.14 -0.74; O 2.11 -2.39 -1.37; Ga 3.04 0.43 1.65", "imaginary_wavenumber_cm⁻¹": 108}, "end": {"it_is": "a fluoride ion", "its_anions": [{"atom": "F", "its_metals_(and_how_many_O_each_has)": "Zn at 1.96 Å (3 O), Zn at 2.16 Å (4 O), Zn at 2.25 Å (4 O)", "Bader_charge_e": -0.79}]}, "end_over_the_start_eV": {"r²SCAN": 1.12, "HSE06": 1.18, "DD-PBE0": 1.2, "HISS": 1.25, "HSE06, relaxed": 1.19}, "barrier_eV": {"r²SCAN": 1.3, "HSE06": 1.37, "DD-PBE0": 1.4, "HISS": 1.49, "HSE06, relaxed": 1.37}, "barrier's_range_across_methods": {"eV": 0.19, "percent_of_their_mean": 14}, "zero-point_change_eV": -0.02, "rates": {"100 °C": {"prefactor_THz": 1.3, "log10_of_the_rate_per_second": {"r²SCAN": -5.5, "HSE06": -6.3, "DD-PBE0": -6.8, "HISS": -8.0, "HSE06, relaxed": -6.4}, "range_in_decades": 2.6}, "250 °C": {"prefactor_THz": 1.2, "log10_of_the_rate_per_second": {"r²SCAN": -0.5, "HSE06": -1.1, "DD-PBE0": -1.5, "HISS": -2.3, "HSE06, relaxed": -1.2}, "range_in_decades": 1.8}, "400 °C": {"prefactor_THz": 1.1, "log10_of_the_rate_per_second": {"r²SCAN": 2.3, "HSE06": 1.8, "DD-PBE0": 1.5, "HISS": 0.9, "HSE06, relaxed": 1.8}, "range_in_decades": 1.4}}}, {"hop": "F moves to another place", "its_move_Å": 4.96, "its_metals": {"kept": "none", "lost": "Zn3", "gained": "GaZn"}, "saddles_on_the_way": 1, "film's_change": {"furthest_move": "F by 4.96 Å", "move_over_0.5_Å": "1 F, 2 O and 1 Zn", "bonds_broken": "2 Zn–O", "bonds_made": "2 Zn–O"}, "saddle": {"its_unstable_mode_moves_most": "F", "its_anions": [{"atom": "F", "its_metals_(and_how_many_O_each_has)": "Zn at 1.96 Å (4 O), Zn at 2.02 Å (4 O), Ga at 2.20 Å (4 O)", "Bader_charge_e": -0.81}], "atoms_within_3.5_Å_of_the_moving_F_xyz": "F 0.00 0.00 0.00; Zn -1.09 -1.24 -1.06; Zn 1.55 0.79 1.02; Ga -1.50 1.17 1.10; O -2.42 0.11 -0.14; O 2.48 -0.13 -0.50; O 0.12 1.89 1.73; O -0.22 -2.65 0.88; Zn 1.89 -1.05 -2.06; Zn 1.42 -2.06 1.74; O 0.35 -2.35 -1.96; O -1.82 2.67 -0.06; O -1.59 0.10 -2.82; Zn -2.46 1.48 -1.56; O 2.13 -0.41 2.50", "imaginary_wavenumber_cm⁻¹": 89}, "end": {"it_is": "a fluoride ion", "its_anions": [{"atom": "F", "its_metals_(and_how_many_O_each_has)": "Ga at 2.01 Å (4 O), Zn at 2.06 Å (4 O)", "Bader_charge_e": -0.81}]}, "end_over_the_start_eV": {"r²SCAN": 0.78, "HSE06": 0.86, "DD-PBE0": 0.89, "HISS": 0.94, "HSE06, relaxed": 0.87}, "barrier_eV": {"r²SCAN": 1.53, "HSE06": 1.62, "DD-PBE0": 1.64, "HISS": 1.73, "HSE06, relaxed": 1.63}, "barrier's_range_across_methods": {"eV": 0.2, "percent_of_their_mean": 12}, "zero-point_change_eV": -0.02, "rates": {"100 °C": {"prefactor_THz": 1.3, "log10_of_the_rate_per_second": {"r²SCAN": -8.5, "HSE06": -9.8, "DD-PBE0": -10.1, "HISS": -11.3, "HSE06, relaxed": -10.0}, "range_in_decades": 2.8}, "250 °C": {"prefactor_THz": 1.2, "log10_of_the_rate_per_second": {"r²SCAN": -2.6, "HSE06": -3.6, "DD-PBE0": -3.8, "HISS": -4.6, "HSE06, relaxed": -3.7}, "range_in_decades": 2.0}, "400 °C": {"prefactor_THz": 1.1, "log10_of_the_rate_per_second": {"r²SCAN": 0.6, "HSE06": -0.1, "DD-PBE0": -0.3, "HISS": -0.9, "HSE06, relaxed": -0.2}, "range_in_decades": 1.5}}}], "barriers_of_the_other_hops_that_were_found,_in_r²SCAN_at_the_lower_cutoff_eV": [1.6, 1.77, 1.89, 1.98]}], "note_on_the_runs": "A run of rough relaxations has up to four, with the time of all and the steps of the longest.", "run_times": ["rough r²SCAN relaxations of a search, in our DFT code, 6 runs (157 atoms): 196 to 1,050 s each on 4 vCPUs (AMD EPYC, AMD EPYC 9755, Intel Xeon).", "rough r²SCAN bands, with their saddles and descents, in our DFT code, 17 runs (157 atoms): 332 to 5,809 s each on 4 vCPUs (AMD EPYC, AMD EPYC 9755, Intel Xeon).", "r²SCAN saddle search and single point, in our DFT code, 2 runs (157 atoms): 410 to 596 s each on 8 vCPUs (Intel Xeon).", "single points in HSE06, DD-PBE0, HISS, with the search for lower states, in our DFT code, 4 runs (157 atoms): 37 to 59 s each on one H100.", "HSE06 saddle search and single point, in our DFT code, 2 runs (157 atoms): 24 to 25 s each on one H100.", "r²SCAN relaxation and single point, in our DFT code, 2 runs (157 atoms): 208 to 524 s each on 8 vCPUs (AMD EPYC 9755, Intel Xeon).", "HSE06 relaxation and single point, in our DFT code, 2 runs (157 atoms): 21 to 24 s each on one H100.", "the whole cell's rough r²SCAN force constants, by finite differences, in our DFT code, 3 runs (157 atoms): 182 to 204 s each on one H100."]}